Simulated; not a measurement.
{"formula": "Gd3Te2Se2", "space_group": "C2/m", "property": "magnetic ground state among collinear orders", "method": {"name": "r²SCAN+rVV10", "program": "dft", "known_error": "On compounds whose moments are Gd's in our tests, it told rightly whether a magnet has a net moment or is an antiferromagnet in 74 of 88, and gave a net moment to 14 of the 68 antiferromagnets. Its competing phases and elements may have used any of our builds. Put on one zero, their energies agreed within 0.13 meV per atom in nine of ten, but about one magnetic run in fifty ended in another state."}, "notes": ["The moments are spins alone, and a site's is that within a sphere whose radius is about 0.4 of its atom's shortest bond.", "A label such as Gd1 counts that element's sites, in the structure's order.", "The values with spin–orbit coupling rest on a further run, with no atom moved and the spins started along c. All the others leave it out."], "caution": "Some of these results are doubtful; see the notes after them.", "values": {"magnetic_order": "antiferromagnetic", "kind_of_order_is_decided_in_this_method": true, "net_moment_μB_per_formula_unit": 0.0, "site_moments_μB": {"Gd1": [7.07, -7.07], "Gd2": [7.03, -7.03], "Se": [0.05, -0.05]}, "with_spin_orbit": {"sizes_of_spin_moments_μB": {"Gd": 7.01}}, "without_it_on_the_same_k_points": {"sizes_of_spin_moments_μB": {"Gd": 7.04}}, "list_of_orders": [{"order": "the ground state's order (spins opposed in none of the Gd2–Gd2 pairs at 4.08 Å, none of the Gd1–Gd2 pairs at 4.20 Å, all of the Gd2–Gd2 pairs at 4.35 Å, none of the Gd1–Gd2 pairs at 5.66 Å and all at 6.19 Å)", "energy_meV_per_magnetic_atom": -12.1}, {"order": "spins opposed in none of the Gd2–Gd2 pairs at 4.08 Å, all of the Gd1–Gd2 pairs at 4.20 Å, none of the Gd2–Gd2 pairs at 4.35 Å, all of the Gd1–Gd2 pairs at 5.66 Å and all at 6.19 Å", "energy_meV_per_magnetic_atom": -7.7}, {"order": "spins opposed in half of the Gd2–Gd2 pairs at 4.08 Å, half of the Gd1–Gd2 pairs at 4.20 Å, half of the Gd2–Gd2 pairs at 4.35 Å, all of the Gd1–Gd2 pairs at 5.66 Å and all at 6.19 Å", "energy_meV_per_magnetic_atom": -6.7}, {"order": "parallel spins", "energy_meV_per_magnetic_atom": 0}]}, "structure": {"cell": {"a": 14.331, "b": 4.295, "c": 7.25, "beta": 104.26}, "sites": [["Gd", "2a", 0, 0, 0], ["Gd", "4i", 0.252, 0, 0.7383], ["Te", "4i", 0.3846, 0, 0.1567], ["Se", "4i", 0.136, 0, 0.3596]], "relaxed_in": "r²SCAN+rVV10", "starting_structure": "a guess, made by putting other elements into another crystal's structure, and relaxing or resizing it with learned potentials"}, "ground_state": {"method": "r²SCAN+rVV10", "program": "dft", "energy_above_hull_meV_per_atom": 4}, "notes_on_the_results": {"notes": ["By their coarse meshes of k-points, the list's energies can be several meV off.", "Spins are parallel out to 4.29 Å, and opposed in all of the Gd2–Gd2 pairs at 4.37 Å and in all of the Gd1–Gd2 pairs at 4.47 Å. The pairs that Te or Se bridges at over 140° are Gd–Se–Gd at 5.67 Å (173°), all parallel; and Gd–Te–Gd at 6.20 Å (172°), all opposed.", "This is the lowest state found from 13 collinear starts. The list's distances and energies, per Gd, are from rougher runs with fewer k-points, on the structure relaxed from parallel spins. With the two compared states relaxed and with the full k-points, this state lies 13.4 meV per Gd below parallel spins. The list leaves out further states, from −6.2 up.", "r²SCAN+rVV10 can choose the wrong magnetic order in a metal."]}}